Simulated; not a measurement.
{"formula": "Ba2Ti4O9F2", "space_group": "C2/m", "property": "orbital make-up of the electronic states", "method": {"name": "r²SCAN, with Löwdin's projections of the states", "program": "our DFT code", "known_error": "In our tests on 61 crystals, our DFT code and VASP agreed within 0.05 eV on a centre and 1 point on a share nine times in ten, but another choice of orbitals often changes a share by 10 to 60% of itself, and typically moves a centre by 0.1 eV, or by 0.3 for an early metal's d and 0.7 for a metal's p."}, "notes": ["Our DFT code projects the states on free atoms' orbitals, made orthogonal by Löwdin's method, and our own script averages over energy, so counts and shares are approximate.", "A shell's centre is the mean energy of the middle 80% of its filled states, over all its element's atoms, and its marks are the means around their 10% and 90% points. Its count includes its share of the bonds, so a formally empty shell has one too.", "What a shell has below the lowest energy that is counted, as in the 2s bands of N, O and F, is left out, so its count can be short.", "Energies are from the valence-band top, and states are counted down to −12 eV, or −17 for Ba 5p. A shell may have gaps between its marks, so its centre is a mean and needn't be a level. Weight in a distant band can pull a mark far out, and the centre too.", "The shares of the highest filled and the lowest empty state are means over any states that are degenerate with them. Those within 0.3 eV can differ, since a flatter band nearby can outweigh that state.", "The rest of the states lies in shells that aren't named, such as most elements' outer s, or in no orbital, as between the atoms. Most metals' empty p shells aren't projected on, so their neighbours' counts and shares take in part of that weight.", "The empty d shell of Ba is projected on for the shares, and not for the counts.", "The d shell of Ba is wide enough to take in part of the neighbours' states, so its weight in the filled states can be too high.", "These states are calculated without spin–orbit coupling, which would split Ba 5p.", "The remaining notes are on the crystal's structure and ground state.", "The gap in r²SCAN is typically 20 to 30% too narrow, by our tests."], "structure": {"cell": {"a": 14.779, "b": 3.906, "c": 10.372, "beta": 133.64}, "sites": [["Ba", "4i", 0.4267, 0, 0.1461], ["Ti", "4i", 0.1182, 0, 0.5467], ["Ti", "4i", 0.1665, 0, 0.2333], ["O", "2a", 0, 0, 0], ["O", "4i", 0.0618, 0, 0.6602], ["O", "4i", 0.1194, 0, 0.35], ["O", "4i", 0.3045, 0, 0.7565], ["O", "4i", 0.3536, 0, 0.4359], ["F", "4i", 0.2154, 0, 0.0759]], "relaxed_in": "r²SCAN", "starting_structure": "a guess, made by putting other elements into another crystal's structure, and relaxing or resizing it with learned potentials"}, "values": {"filled_shells": {"Ba 5p": {"electrons_per_atom": 5.9, "centre_eV": -9.98, "lower_mark_eV": -10.2, "upper_mark_eV": -8.4}, "Ti 3d": {"electrons_per_atom": 2.0, "centre_eV": -2.97, "lower_mark_eV": -4.1, "upper_mark_eV": -1.3}, "O 2p": {"electrons_per_atom": 4.9, "centre_eV": -2.08, "lower_mark_eV": -3.9, "upper_mark_eV": -0.5}, "F 2p": {"electrons_per_atom": 5.8, "centre_eV": -2.99, "lower_mark_eV": -4.0, "upper_mark_eV": -1.8}}, "shares_within_0.3_eV_of_the_valence_band_top_percent": {"O 2p": 94, "F 2p": 2, "Ti 3d": 2, "Ba 5d": 1, "the rest": 2}, "shares_within_0.3_eV_of_the_conduction_band_bottom_percent": {"Ti 3d": 92, "O 2p": 6, "Ba 5d": 1, "the rest": 1}, "shares_of_the_highest_filled_state_percent": {"O 2p": 94, "F 2p": 2, "Ti 3d": 2, "Ba 5d": 1, "the rest": 1}, "shares_of_the_lowest_empty_state_percent": {"Ti 3d": 95, "O 2p": 3, "Ba 5d": 1}}, "ground_state": {"method": "r²SCAN", "program": "our DFT code", "energy_above_hull_meV_per_atom": 2, "magnetic_order": "none"}, "notes_on_the_results": {"notes": ["The highest energy at which Ba 5p holds most of the states is −9.72 eV, and the next band begins 5.20 eV above that."]}, "run_times": {"this_property": ["Our DFT code, r²SCAN single point with density of states, 2 runs (17 atoms, 7×7×7 k-mesh, 15×15×15 k-mesh for the density of states): 91 s to 1.8 min each on 16 vCPUs (AMD EPYC).", "Of these, the runs added for the analysis of the shells (methods run: r²SCAN) used 29 vCPU-minutes.", "Of these, the runs added for the analysis of the band edges (methods run: r²SCAN) used 24 vCPU-minutes.", "A calculation may also rest on runs that weren't added for it."]}}